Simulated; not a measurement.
{"series": "Reactions with CH3OH in the gas: protolysis, by its H–CH3O, at a precursor's dmpd", "what_changes": "the precursor, which may be a fragment of one or the product of its earlier exchanges, and may never have been made", "about": "These values are gathered from the members' own records, and the series may have further members that aren't given here. A pair of members is compared in the methods that have both. The methods disagree on it if two put it in opposite orders, each by more than any stated margin, and it's otherwise too close to tell if one is within that margin. Signs are counted likewise. A percentage is null where the mean size is within the margin. Agreement between methods doesn't show that they're right.", "quantities": [{"quantity": "the reaction's enthalpy at 298 K, in kJ/mol", "methods_and_checks": ["Single points in def2-TZVPD in PySCF, on ωB97X-D3(BJ) structures (or in a few cases ωB97X-V's) that the learned potential OrbMol-v2 proposed, with harmonic thermal terms. Each is one reaction of free molecules in the gas, which was listed by rule, and the pair may react faster in another way. Against measurements on small molecules, ωB97M-V missed three of our five marks. Its reaction enthalpies are off by 7 kJ/mol on average (8%) in 27 cases with no transition metal, which passed, and by 20 (24%) in 14 with one, which missed. Its 16 rates of abstraction are off threefold on average, which passed. Its 12 other rates are off twentyfold, and their changes between like cases by 106%, which missed. The worst are its only two of transition metals: Ti(NMe2)4 with NH3 is ten million times too slow, for no known reason, and Fe(CO)4 with H2, which changes spin, 20,000 times too fast. Its 20 activation energies are off by 7 kJ/mol (42%), which missed. In that order CCSD(T), which lacks that Ti case, is off by 6%, 16%, elevenfold, eightfold and 21%. Four more cases have no calculated rate. Nearly all the rates are of silanes and germanes, and none is of Mo, W, Ru, Rh or Ir, nor of an exchange between centres, a silylation, an addition to an oxo or a transfer of O."], "members": [{"member": "Ru(EtCp)(dmpd) + CH3OH → Ru(CH3O)(EtCp) + Hdmpd (dmpd is 2,4-dimethylpentadienyl, C7H11) (EtCp is ethylcyclopentadienyl, C7H9)", "ωB97M-V": 172.2, "PW6B95-D3(BJ)": 166.4, "PBE0-D3(BJ)": 176.1, "r²SCAN-D4": 162.9}, {"member": "Ru(dmpd)2 + CH3OH → Ru(CH3O)(dmpd) + Hdmpd (dmpd is 2,4-dimethylpentadienyl, C7H11)", "ωB97M-V": 141.6, "PW6B95-D3(BJ)": 134.1, "PBE0-D3(BJ)": 137.7, "r²SCAN-D4": 123.9}], "agreement": {"margin": 4.0, "all methods": {"on_each_member's_sign": {"agree": 2, "disagree": 0}, "on_each_pair's_order": {"agree": 1, "disagree": 0}}, "PW6B95-D3(BJ) against ωB97M-V": {"on_each_member's_sign": {"agree": 2, "disagree": 0}, "on_each_pair's_order": {"agree": 1, "disagree": 0}, "mean_difference": -6.65, "mean_absolute_difference_as_percent_of_the_mean_size": 4.2, "mean_absolute_difference_in_changes_between_members_as_percent_of_their_mean_size": 5.6}, "PBE0-D3(BJ) against ωB97M-V": {"on_each_member's_sign": {"agree": 2, "disagree": 0}, "on_each_pair's_order": {"agree": 1, "disagree": 0}, "mean_difference": 0.0, "mean_absolute_difference_as_percent_of_the_mean_size": 2.5, "mean_absolute_difference_in_changes_between_members_as_percent_of_their_mean_size": 25.5}, "r²SCAN-D4 against ωB97M-V": {"on_each_member's_sign": {"agree": 2, "disagree": 0}, "on_each_pair's_order": {"agree": 1, "disagree": 0}, "mean_difference": -13.5, "mean_absolute_difference_as_percent_of_the_mean_size": 8.6, "mean_absolute_difference_in_changes_between_members_as_percent_of_their_mean_size": 27.5}}}, {"quantity": "the enthalpy of the fastest path's highest saddle over the free reactants at 298 K, in kJ/mol", "methods_and_checks": ["Single points in def2-TZVPD in PySCF, on ωB97X-D3(BJ) structures (or in a few cases ωB97X-V's) that the learned potential OrbMol-v2 proposed, with harmonic thermal terms. Each is one reaction of free molecules in the gas, which was listed by rule, and the pair may react faster in another way. Against measurements on small molecules, ωB97M-V missed three of our five marks. Its reaction enthalpies are off by 7 kJ/mol on average (8%) in 27 cases with no transition metal, which passed, and by 20 (24%) in 14 with one, which missed. Its 16 rates of abstraction are off threefold on average, which passed. Its 12 other rates are off twentyfold, and their changes between like cases by 106%, which missed. The worst are its only two of transition metals: Ti(NMe2)4 with NH3 is ten million times too slow, for no known reason, and Fe(CO)4 with H2, which changes spin, 20,000 times too fast. Its 20 activation energies are off by 7 kJ/mol (42%), which missed. In that order CCSD(T), which lacks that Ti case, is off by 6%, 16%, elevenfold, eightfold and 21%. Four more cases have no calculated rate. Nearly all the rates are of silanes and germanes, and none is of Mo, W, Ru, Rh or Ir, nor of an exchange between centres, a silylation, an addition to an oxo or a transfer of O."], "members": [{"member": "Ru(EtCp)(dmpd) + CH3OH → Ru(CH3O)(EtCp) + Hdmpd (dmpd is 2,4-dimethylpentadienyl, C7H11) (EtCp is ethylcyclopentadienyl, C7H9)", "ωB97M-V": 84.4, "PW6B95-D3(BJ)": 83.4, "PBE0-D3(BJ)": 73.8, "r²SCAN-D4": 51.2}, {"member": "Ru(dmpd)2 + CH3OH → Ru(CH3O)(dmpd) + Hdmpd (dmpd is 2,4-dimethylpentadienyl, C7H11)", "ωB97M-V": 69.8, "PW6B95-D3(BJ)": 68.7, "PBE0-D3(BJ)": 57.9, "r²SCAN-D4": 34.1}], "agreement": {"margin": 4.0, "all methods": {"on_each_member's_sign": {"agree": 2, "disagree": 0}, "on_each_pair's_order": {"agree": 1, "disagree": 0}}, "PW6B95-D3(BJ) against ωB97M-V": {"on_each_member's_sign": {"agree": 2, "disagree": 0}, "on_each_pair's_order": {"agree": 1, "disagree": 0}, "mean_difference": -1.05, "mean_absolute_difference_as_percent_of_the_mean_size": 1.4, "mean_absolute_difference_in_changes_between_members_as_percent_of_their_mean_size": 0.7}, "PBE0-D3(BJ) against ωB97M-V": {"on_each_member's_sign": {"agree": 2, "disagree": 0}, "on_each_pair's_order": {"agree": 1, "disagree": 0}, "mean_difference": -11.3, "mean_absolute_difference_as_percent_of_the_mean_size": 14.6, "mean_absolute_difference_in_changes_between_members_as_percent_of_their_mean_size": 8.9}, "r²SCAN-D4 against ωB97M-V": {"on_each_member's_sign": {"agree": 2, "disagree": 0}, "on_each_pair's_order": {"agree": 1, "disagree": 0}, "mean_difference": -34.5, "mean_absolute_difference_as_percent_of_the_mean_size": 44.7, "mean_absolute_difference_in_changes_between_members_as_percent_of_their_mean_size": 17.1}}}]}